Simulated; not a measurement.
{"title": "Ordered monolayers of R–C≡CH (R = 1H,1H,2H,2H-perfluorodecyl) on bare W(110)", "method": "Plane-wave PAW DFT in VASP 6.6.1, at 0 K with no vibrations. rev-vdW-DF2 relaxed the structures, and r²SCAN+rVV10, optB88-vdW and BEEF-vdW are single points on those. The three vdW-DFs use VASP's recommended PAW datasets at 500 eV, and r²SCAN+rVV10 harder ones at 600 eV. The single points have real-space projectors, a dipole correction and on a metal a finer mesh of k-points than the relaxations. Smearing is Gaussian, of 0.15 eV on a metal and otherwise 0.03, and energies are extrapolated to none. At each density, rigid molecules with extended chains were packed from random starts, the learned potential PET-MAD-S with D3 relaxed and varied the best of those, and DFT relaxed the lowest few. The free molecule is the lowest of up to four conformers, with its chain extended.", "known_errors": "This kind of calculation missed our marks against measured monolayers, each of which was compared at its measured density, or else at the one with the lowest energy per molecule. For 33 layers the change of work function was off by 0.5 to 0.6 eV (69 to 87%, by the functional), mostly too negative, which is about as poor as guessing one value. Only 8 of those were measured from a clean face, and there rev-vdW-DF2 was off by 0.4 eV (56%). The tilts of 22 were off by 23° (109%), mostly too large. The thicknesses of 13 were off by 18%, and the densities of 18 by 19%, both mostly too small. The energies are unchecked. A second, harder search of 55 random layers found a packing over 0.1 eV lower for 3 of them, by up to 0.3 eV (16%). It moved their changes of work function, which depend strongly on the packing, by about 0.14 eV (12%) on average, and by up to 1.6 eV. Finer k-points moved 16 layers' energies by at most 0.02 eV (0.3% on average). The layer is a perfect crystal with at most three molecules in its cell, on a flat face. So small a cell can space the heads unevenly, which overstates a layer's crowding. A real layer has disordered chains, domains and pinholes, and may rebuild the face, as thiolates do on Cu, Ag and Au by binding adatoms. The search started from the stated form of the head, with acidic protons free to move, so another form may be lower. No barrier to forming the layer, or to its falling apart, was calculated. The energies leave out the entropy that a gas loses on binding, and any solvent, so they don't by themselves say which density forms. ", "face": {"name": "bare W(110)", "made": "The slab was cut from the bulk crystal, with 4 atomic layers. The lowest 2 are held at the bulk's places. It keeps the lattice constants of r²SCAN+rVV10, and was relaxed again in each layer's own cell."}, "molecule": {"formula": "C₁₂H₅F₁₇", "smiles": "C#CCCC(F)(F)C(F)(F)C(F)(F)C(F)(F)C(F)(F)C(F)(F)C(F)(F)C(F)(F)F", "R": "1H,1H,2H,2H-perfluorodecyl"}, "equation": "R–C≡CH → RCC* + ½ H₂", "notation": "* marks what is on the face, and a negative energy is downhill from the clean face and the gas. A tilt is from the face's normal, and the thickness runs from the clean face's highest atom to each molecule's highest, both other than H, and is averaged over the cell's molecules. The change of work function is that of the vacuum level over the face, against that under the slab.", "layers": [{"molecules_per_nm²": 3.54, "area_per_molecule_Å²": 28.3, "molecules_in_the_cell": 1, "k_points": "8×8", "energy_of_the_equation_per_molecule_eV": {"rev-vdW-DF2": -4.58, "r²SCAN+rVV10": -5.09, "optB88-vdW": -4.86, "BEEF-vdW": -4.39}, "energy_per_area_in_rev-vdW-DF2_eV_per_nm²": -16.2, "change_of_work_function_eV": {"rev-vdW-DF2": 0.57, "r²SCAN+rVV10": 0.47, "optB88-vdW": 0.62, "BEEF-vdW": 0.69}, "work_function_of_the_clean_slab_eV": {"rev-vdW-DF2": 5.07, "r²SCAN+rVV10": 5.01, "optB88-vdW": 5.05, "BEEF-vdW": 5.05}, "tilt_of_each_tail_degrees": [29], "thickness_Å": 14.1, "gauche_bonds_within_the_cell's_tails": 0, "each_molecule's_bonds_to_the_face_Å": ["C–W 2.02, C–W 2.20, C–W 2.20, C–W 2.21, C–W 2.32, C–W 2.34"], "packings_relaxed_with_the_potential": 55, "DFT's_other_packings_above_it_eV_per_molecule": [0.14, 0.15]}, {"molecules_per_nm²": 2.83, "area_per_molecule_Å²": 35.3, "molecules_in_the_cell": 1, "k_points": "6×8", "energy_of_the_equation_per_molecule_eV": {"rev-vdW-DF2": -4.39, "r²SCAN+rVV10": -4.89, "optB88-vdW": -4.67, "BEEF-vdW": -4.18}, "energy_per_area_in_rev-vdW-DF2_eV_per_nm²": -12.4, "change_of_work_function_eV": {"rev-vdW-DF2": 0.34, "r²SCAN+rVV10": 0.25, "optB88-vdW": 0.39, "BEEF-vdW": 0.43}, "work_function_of_the_clean_slab_eV": {"rev-vdW-DF2": 5.08, "r²SCAN+rVV10": 5.03, "optB88-vdW": 5.08, "BEEF-vdW": 5.07}, "tilt_of_each_tail_degrees": [47], "thickness_Å": 11.7, "gauche_bonds_within_the_cell's_tails": 0, "each_molecule's_bonds_to_the_face_Å": ["C–W 2.02, C–W 2.18, C–W 2.19, C–W 2.22, C–W 2.34, C–W 2.35"], "packings_relaxed_with_the_potential": 59, "DFT's_other_packings_above_it_eV_per_molecule": [0.07, 0.08]}, {"molecules_per_nm²": 2.36, "area_per_molecule_Å²": 42.4, "molecules_in_the_cell": 1, "k_points": "6×7", "energy_of_the_equation_per_molecule_eV": {"rev-vdW-DF2": -4.45, "r²SCAN+rVV10": -4.96, "optB88-vdW": -4.65, "BEEF-vdW": -4.18}, "energy_per_area_in_rev-vdW-DF2_eV_per_nm²": -10.5, "change_of_work_function_eV": {"rev-vdW-DF2": -0.07, "r²SCAN+rVV10": -0.16, "optB88-vdW": -0.03, "BEEF-vdW": 0.02}, "work_function_of_the_clean_slab_eV": {"rev-vdW-DF2": 5.08, "r²SCAN+rVV10": 5.02, "optB88-vdW": 5.07, "BEEF-vdW": 5.07}, "tilt_of_each_tail_degrees": [52], "thickness_Å": 11.1, "gauche_bonds_within_the_cell's_tails": 0, "each_molecule's_bonds_to_the_face_Å": ["C–W 2.01, C–W 2.20, C–W 2.21, C–W 2.21, C–W 2.34, C–W 2.35"], "packings_relaxed_with_the_potential": 79, "DFT's_other_packings_above_it_eV_per_molecule": [0.06, 0.11]}], "between_the_densities": {"molecules_per_nm²_with_the_lowest_energy_per_molecule": {"rev-vdW-DF2": 3.54, "r²SCAN+rVV10": 3.54, "optB88-vdW": 3.54, "BEEF-vdW": 3.54}, "one_density_is_within_0.05_eV_of_the_lowest_in_every_method": true, "energy_of_each_added_molecule_eV": {"from 2.36 to 2.83 per nm²": {"rev-vdW-DF2": -4.1, "r²SCAN+rVV10": -4.6, "optB88-vdW": -4.8, "BEEF-vdW": -4.2}, "from 2.83 to 3.54 per nm²": {"rev-vdW-DF2": -5.3, "r²SCAN+rVV10": -5.9, "optB88-vdW": -5.6, "BEEF-vdW": -5.2}}, "note": "An added molecule's energy is a small difference between two layers, which magnifies their errors several times."}, "structure_of_one_layer": {"molecules_per_nm²": 3.54, "cell_Å": [[5.476, 0.0, 0.0], [-1.825, 5.162, 0.0], [0.0, 0.0, 42.0]], "atoms_Å": ["W 0.91 1.29 1.00 held", "W 1.83 2.58 3.24 held", "W 2.74 3.87 5.51", "W -0.02 0.01 7.74", "W 0.00 3.87 1.00 held", "W 2.74 0.00 3.24 held", "W 3.66 1.29 5.45", "W -0.93 2.56 7.71", "W 3.65 1.29 1.00 held", "W -0.91 2.58 3.24 held", "W 0.00 3.87 5.50", "W 2.75 0.03 7.71", "W 2.74 3.87 1.00 held", "W 0.00 0.00 3.24 held", "W 0.91 1.29 5.51", "W 1.84 2.57 7.68", "C -0.58 4.28 9.04", "C 0.57 3.48 9.24", "C 1.20 3.10 10.57", "C 0.28 2.26 11.46", "C 1.07 1.67 12.60", "F 2.01 0.76 12.11", "F 1.79 2.65 13.24", "C 0.20 0.92 13.66", "F -0.36 -0.16 13.02", "F -0.80 1.76 14.05", "C 0.97 0.41 14.93", "F 1.94 -0.46 14.52", "F 1.56 1.48 15.53", "C 0.07 -0.31 16.00", "F -0.90 0.57 16.41", "F -0.53 -1.38 15.42", "C 0.86 -0.79 17.27", "F 1.46 0.28 17.85", "F 1.82 -1.68 16.87", "C -0.03 -1.50 18.36", "F -1.00 -0.63 18.77", "F -0.62 -2.59 17.80", "C 0.76 -1.97 19.63", "F 1.71 -2.88 19.25", "F 1.37 -0.91 20.21", "C -0.12 -2.65 20.73", "F -1.02 -1.78 21.24", "F -0.78 -3.72 20.25", "F 0.70 -3.06 21.73", "H 1.52 4.02 11.09", "H 2.14 2.52 10.38", "H -0.54 2.88 11.86", "H -0.17 1.43 10.88"]}, "run_times": ["rev-vdW-DF2 relaxation of a molecule in VASP, with the learned potential PET-MAD-S choosing the steps (34 atoms): 715 s on 32 vCPUs (AMD EPYC).", "single points of a molecule in VASP, in rev-vdW-DF2, optB88-vdW, BEEF-vdW (34 atoms): 3,075 s on 32 vCPUs (AMD EPYC).", "single points of a molecule in VASP, in r²SCAN+rVV10 (34 atoms): 609 s on 32 vCPUs (AMD EPYC).", "single points of a molecule in VASP, in rev-vdW-DF2, optB88-vdW (34 atoms): 1,267 s on 32 vCPUs (AMD EPYC).", "rev-vdW-DF2 relaxation of a molecule in VASP, with the learned potential PET-MAD-S choosing the steps (2 atoms): 160 s on 8 vCPUs (AMD EPYC).", "single points of a molecule in VASP, in rev-vdW-DF2, optB88-vdW, BEEF-vdW (2 atoms): 206 s on 8 vCPUs (AMD EPYC).", "single points of a molecule in VASP, in r²SCAN+rVV10 (2 atoms): 183 s on 8 vCPUs (AMD EPYC).", "search over packings with the learned potential PET-MAD-S and D3, 3 runs (49 to 57 atoms): 271 to 321 s each on 16 vCPUs (AMD EPYC, Intel Xeon).", "rev-vdW-DF2 relaxation in VASP, with the learned potential PET-MAD-S choosing the steps, 12 runs (16 to 49 atoms): 1,106 to 3,490 s each on 16 vCPUs (AMD EPYC, Intel Xeon).", "single points in VASP, in rev-vdW-DF2, optB88-vdW, BEEF-vdW, 8 runs (16 to 49 atoms): 2,171 to 5,582 s each on 16 vCPUs (AMD EPYC).", "single points in VASP, in r²SCAN+rVV10, 6 runs (16 to 57 atoms): 3,659 to 9,390 s each on 32 vCPUs (AMD EPYC, Intel Xeon).", "single points in VASP, in rev-vdW-DF2, with spin (49 atoms): 1,313 s on 16 vCPUs (AMD EPYC).", "rev-vdW-DF2 relaxation in VASP, with the learned potential PET-MAD-S choosing the steps, 6 runs (53 to 57 atoms): 1,834 to 5,724 s each on 32 vCPUs (AMD EPYC).", "single points in VASP, in rev-vdW-DF2, optB88-vdW, BEEF-vdW, 4 runs (53 to 57 atoms): 2,620 to 3,995 s each on 32 vCPUs (AMD EPYC).", "single points in VASP, in rev-vdW-DF2, with spin, 2 runs (53 to 57 atoms): 899 to 1,428 s each on 32 vCPUs (AMD EPYC, Intel Xeon)."]}